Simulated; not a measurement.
{"series": "Local modes of Be_In–O_P in zinc-blende InP, by charge", "what_changes": "the charge", "about": "These values are gathered from the members' own records, and the series may have further members that aren't given here. A pair of members is compared in the methods that have both. The methods disagree on it if two put it in opposite orders, each by more than any stated margin, and it's otherwise too close to tell if one is within that margin. Signs are counted likewise. A percentage is null where the mean size is within the margin. Agreement between methods doesn't show that they're right.", "quantities": [{"quantity": "the harmonic wavenumber of the highest local vibrational mode of the defect's light atoms and their neighbours, in cm⁻¹", "methods_and_checks": ["Plane-wave PAW DFT in VASP, by finite displacements, in cells of 64 to 224 sites. Each method relaxes the defect itself, on one fixed lattice. A mode counts as local only outside the host's phonon bands, so a defect with none may still vibrate faster than one whose mode lies in a gap between them. Another method's value is for the mode that is highest in r²SCAN, though it may not be that method's own highest. It's r²SCAN's value times their ratio, which may be from a smaller cell or fewer k-points. A small v is a vacancy. For modes of heavier atoms, r²SCAN passed a check against 45 measured lines in semiconductors, with none in an oxide. It found no mode for one. Its harmonic values of the rest were 2.0% off on average and 9% at worst, and its changes between defects in one host were 8% off, with the right sign in 269 of the 270 that were over 3%. HSE06 was about 2% off, and PBEsol and RPBE 3 to 4% too low."], "members": [{"member": "0", "note": "In r²SCAN it lies 63% above the host's phonon bands. The light atom with the largest share is Be (83%), which is nearest to P at 2.17 Å and P at 2.17 Å.", "r²SCAN": 557.0, "HSE06": 563.0, "PBEsol": 550.0, "RPBE": 584.0}, {"member": "+2", "note": "In r²SCAN it lies 206% above the host's phonon bands. The light atom with the largest share is O (56%), which is nearest to Be at 1.49 Å and P at 1.60 Å.", "r²SCAN": 1043.0, "HSE06": 1064.0, "PBEsol": 1042.0, "RPBE": 985.0}], "agreement": {"margin": 10.0, "all methods": {"on_each_member's_sign": {"agree": 2, "disagree": 0}, "on_each_pair's_order": {"agree": 1, "disagree": 0}}, "HSE06 against r²SCAN": {"on_each_member's_sign": {"agree": 2, "disagree": 0}, "on_each_pair's_order": {"agree": 1, "disagree": 0}, "mean_difference": 13.5, "mean_absolute_difference_as_percent_of_the_mean_size": 1.7, "mean_absolute_difference_in_changes_between_members_as_percent_of_their_mean_size": 3.1}, "PBEsol against r²SCAN": {"on_each_member's_sign": {"agree": 2, "disagree": 0}, "on_each_pair's_order": {"agree": 1, "disagree": 0}, "mean_difference": -4.0, "mean_absolute_difference_as_percent_of_the_mean_size": 0.5, "mean_absolute_difference_in_changes_between_members_as_percent_of_their_mean_size": 1.2}, "RPBE against r²SCAN": {"on_each_member's_sign": {"agree": 2, "disagree": 0}, "on_each_pair's_order": {"agree": 1, "disagree": 0}, "mean_difference": -15.5, "mean_absolute_difference_as_percent_of_the_mean_size": 5.3, "mean_absolute_difference_in_changes_between_members_as_percent_of_their_mean_size": 17.5}}}]}